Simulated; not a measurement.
{"series": "Paramagnetic pairs with a vacancy of C in diamond, at the charge +1", "what_changes": "its partner (a small v is a vacancy)", "about": "These values are gathered from the members' own records, and the series may have further members that aren't given here. A pair of members is compared in the methods that have both. The methods disagree on it if two put it in opposite orders, each by more than any stated margin, and it's otherwise too close to tell if one is within that margin. Signs are counted likewise. A percentage is null where the mean size is within the margin. Agreement between methods doesn't show that they're right.", "quantities": [{"quantity": "the principal hyperfine coupling of ¹³C, for the shell and along the axis where it's largest in HSE06, in MHz", "methods_and_checks": ["These are calculated by DFT in VASP, in HSE06, a dielectric-dependent PBE0, r²SCAN and PBEsol, all at HSE06's static structure, with no spin–orbit coupling. Even in the hybrids, a small isotropic part can be off by tens of per cent or more for that reason, as each record's tests on radicals show. Each cell has one k-point. For the same spin density a coupling goes as 1/S. Against measured couplings, HSE06's median error in size was 7% for nuclei other than transition-metal guests' own, which passed our check, and 39% for those, which missed it: d³ and d⁵ ions were too small, and the d⁷ and d⁸ ions of Co, Ni and Cu too large."], "members": [{"member": "As_C, S = 1", "HSE06": 53.3, "DD-PBE0": 49.2, "r²SCAN": 51.5, "PBEsol": 38.1}, {"member": "Be_C, S = 1/2", "note": "perhaps not the lowest state"}, {"member": "Ge_C, S = 1/2", "note": "its own record has a further note. In like centres the energy changes little in HSE06 as the spin is shared otherwise among their atoms, so this one may share it otherwise, or show an average."}, {"member": "Mg_C, S = 3/2", "note": "another state is close", "HSE06": 83.5, "DD-PBE0": 79.1, "r²SCAN": 91.9, "PBEsol": 66.6}, {"member": "O_C, S = 1/2", "note": "has opposed spins", "HSE06": 328.0, "DD-PBE0": 308.0, "r²SCAN": 370.0, "PBEsol": 240.0}, {"member": "Si_C, S = 1/2", "note": "its own record has a further note. The energy changes little in HSE06 as the spin is shared otherwise among its atoms, so a real centre may share it otherwise, or show an average.", "HSE06": 91.6, "DD-PBE0": 84.9, "PBEsol": 67.1}, {"member": "Sn_C, S = 1/2", "note": "its own record has a further note. In like centres the energy changes little in HSE06 as the spin is shared otherwise among their atoms, so this one may share it otherwise, or show an average.", "HSE06": 133.0, "r²SCAN": 134.0, "PBEsol": 85.9}, {"member": "v_C, S = 1/2", "note": "has opposed spins", "HSE06": 246.0, "DD-PBE0": 213.0, "r²SCAN": 273.0, "PBEsol": 145.0}]}]}